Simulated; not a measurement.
{"film": "amorphous In–Ga–Zn oxide (In:Ga:Zn = 2:1:1)", "defect": "one added F", "series": "Added F atoms in amorphous In–Ga–Zn oxide (In:Ga:Zn = 2:1:1), from site to site", "method": "Plane-wave PAW DFT in our DFT code, at the one k-point (¼, ¼, ¼) and at the film's own fixed lattice. r²SCAN found the structures, with the middle of a smooth cutoff at 330 eV in the searches and then at 540 eV. HSE06, DD-PBE0 and HISS are single points at those structures, at 510 eV. DD-PBE0 has 1/ε∞ = 0.267 of exact exchange, by the film's calculated ε∞, and HISS is a double range-separated hybrid. An even number of electrons was relaxed without spin, and then tested for a lower magnetic state in r²SCAN, but not in the hybrids. \"HSE06, relaxed\" is no single point, but has each structure converged again in HSE06. At each charge DFT relaxed starting structures about the site. Where a first round of those gave a form of the wanted sort, with an even number of electrons, a learned potential proposed more. The lowest form of that sort was taken, which needn't be the lowest in the cell. Where hops were searched, it then settled, step by step, into any lower minimum that it reaches with its charge kept, either over less than 0.2 eV or, if that minimum is no hop away, by a way no higher than its lowest hop. The film wasn't annealed about it. Only the ion F⁻ was searched, between the film's atoms or in the place of an O that it pushes out. The first starts lay within about 3.5 Å of the chosen O, and were followed wherever they relaxed to. A hop moves the defect by over 1.5 Å, or changes which anions are bonded to each other. It keeps its charge all the way, and in r²SCAN has a barrier back of at least 0.15 eV. Ways on which the charge leaves for a band weren't aimed at, and don't count. A move of under 2.5 Å counts only if the ion both loses a metal and gains one. Changing places with an O was hardly searched. A hop may only cross the void that it's in, and leaving that can take several times as much, so the lowest doesn't show how mobile it is. A hop's barrier is r²SCAN's highest saddle over the start, with no zero-point energy or correction for images. Where it has several, those within 0.1 eV of that one were tested too, and some lower ones, as where its prefactor is large. Its rate adds the waiting time over any of them that lengthens the wait by a quarter or more in some method. An untested one may still be the slowest. A rate is along that one way, and counts no time in any minimum but the start. A hop's end may fall further. A single hop may be undone, so these aren't the activation energies of diffusion. Climbing-image nudged elastic bands (NEBs) ran towards the likeliest neighbouring minima. A saddle was sought at each hump, and any that converged was relaxed down both sides, until saddles, or NEBs with no hump, joined the two ends, or a few rounds had run. The lowest hops found are given, with each sort of end in turn. Rates are from harmonic transition-state theory with quantum modes and no thermal expansion, times Skodje and Truhlar's tunnelling factor for a parabolic barrier. A prefactor is one saddle's rate divided by exp(−barrier/kT), so it includes the zero-point energy, which the barrier leaves out. Every method's rate has r²SCAN's prefactor, in which any other mode within 15 cm⁻¹ of zero counts as 15. The modes are the whole cell's, at the lower cutoff. Structures and charges are r²SCAN's. A way that was still unjoined after a few rounds of NEBs was dropped, unless those put it under every joined hop, in which case more were run. In, Ga and Zn count as bonded to O, F or N within 2.65, 2.35 and 2.5 Å, and to Cl within 0.35 more. Two anions are bonded within 2.1 Å, or 2.3 with Cl. A metal's count of O leaves out an added O₂. Its bond to O is broken or made if it passes that length by 0.15 Å on both sides.", "film's_making": "The film is modelled by 8 cubic, periodic and stoichiometric cells of 171 atoms, with no surface and no hydrogen of their own. A learned potential cooled each from a melt, at 10 K/ps from 1,900 to 700 K, at no pressure. r²SCAN relaxed the cells to zero pressure, though a cube keeps a shear stress of about 1 GPa, and aged them: it put a vacancy (neutral, and +2) or a proton at each O, or a hydride beside each metal atom, relaxed, undid that and relaxed again, and kept any form that was over 0.04 eV lower with no O–O or metal–metal bond. A wider search can still find lower ones. A sputtered or ALD film isn't made so, and its structure may differ.", "known_errors": "At 14 sites of seven such defects in two compositions, r²SCAN's search was repeated with about twice the starts and paths. Two, of F and Cl in an O's place, found lower starts and hadn't ended. Of the others' 14 lowest barriers, eight stayed within 0.05 eV, and six fell, by 3 to 23%, so a lower hop is often missed. Converged again in cells four times as large, in r²SCAN at the lower cutoff, 13 barriers moved by 0.06 eV (root mean square; 4% of their mean), and one of them by about 20%. Another, which moves 26 atoms, didn't converge there. At the same structures, 94 r²SCAN barriers, none of them O₂'s, differed in VASP by 0.05 eV (root mean square; 4% of their mean), and the oxide ion's by 9%. Against the RPA at the same structures, 131 barriers of F, Cl, N₂ and the oxide ion differed by 8% in r²SCAN, 4% in HSE06, 5% in DD-PBE0 and 14% in HISS (root mean squares, over their mean of 1.3 eV). These defects' prefactors weren't tested, and nor was the harmonic approximation.", "lab_check": "We know of no measured barrier or rate that is surely this defect's, so these values are unchecked.", "cell": {"atoms": "In36 Ga18 Zn18 O99", "side_Å": 13.01, "film's_density_g/cm³": 6.1}, "site": "cell 2, site 107, an O that was chosen at random, apart from its cell's others", "charges": [{"charge": "−1", "start": {"it_is": "a fluoride ion", "its_anions": [{"atom": "F", "its_metals_(and_how_many_O_each_has)": "In at 2.15 Å (4 O), Zn at 2.23 Å (4 O), In at 2.24 Å (5 O)", "Bader_charge_e": -0.8}]}, "search": "21 relaxations at neighbouring places, 16 NEBs and 25 saddles, some of which may be the same", "hops": [{"hop": "F moves to another place", "its_move_Å": 4.13, "its_metals": {"kept": "none", "lost": "In2Zn", "gained": "InZn2"}, "saddles_on_the_way": 1, "film's_change": {"furthest_move": "F by 4.13 Å", "move_over_0.5_Å": "1 F, 9 O, 2 Zn, 4 In and 1 Ga", "bonds_broken": "7 In–O, 2 Ga–O and 1 Zn–O", "bonds_made": "7 In–O and 2 Zn–O"}, "saddle": {"its_unstable_mode_moves_most": "F", "its_anions": [{"atom": "F", "its_metals_(and_how_many_O_each_has)": "Zn at 2.20 Å (4 O), Zn at 2.26 Å (3 O), In at 2.33 Å (5 O), In at 2.40 Å (5 O), In at 2.41 Å (5 O)", "Bader_charge_e": -0.81}], "atoms_within_3.5_Å_of_the_moving_F_xyz": "F 0.00 0.00 0.00; Zn -1.75 1.27 0.40; Zn 1.33 -1.25 -1.33; In -0.30 -1.78 1.48; O 1.73 -1.37 0.76; O -2.09 -0.51 1.06; In 0.45 1.87 -1.43; In 1.89 0.79 1.27; O 0.51 2.32 0.65; O 0.44 -0.01 -2.48; O -1.63 2.06 -1.31; O 2.54 1.21 -1.01", "imaginary_wavenumber_cm⁻¹": 54}, "end": {"it_is": "a fluoride ion", "its_anions": [{"atom": "F", "its_metals_(and_how_many_O_each_has)": "Zn at 2.17 Å (3 O), In at 2.27 Å (5 O), Zn at 2.37 Å (4 O)", "Bader_charge_e": -0.82}]}, "end_over_the_start_eV": {"r²SCAN": -0.2, "HSE06": -0.09, "DD-PBE0": -0.07, "HISS": 0.09, "HSE06, relaxed": -0.09}, "barrier_eV": {"r²SCAN": 1.27, "HSE06": 1.28, "DD-PBE0": 1.28, "HISS": 1.37, "HSE06, relaxed": 1.27}, "barrier's_range_across_methods": {"eV": 0.1, "percent_of_their_mean": 8}, "zero-point_change_eV": -0.03, "rates": {"100 °C": {"prefactor_THz": 35.0, "log10_of_the_rate_per_second": {"r²SCAN": -3.6, "HSE06": -3.7, "DD-PBE0": -3.8, "HISS": -4.9, "HSE06, relaxed": -3.7}, "range_in_decades": 1.3}, "250 °C": {"prefactor_THz": 34.0, "log10_of_the_rate_per_second": {"r²SCAN": 1.3, "HSE06": 1.2, "DD-PBE0": 1.2, "HISS": 0.4, "HSE06, relaxed": 1.3}, "range_in_decades": 1.0}, "400 °C": {"prefactor_THz": 34.0, "log10_of_the_rate_per_second": {"r²SCAN": 4.0, "HSE06": 3.9, "DD-PBE0": 3.9, "HISS": 3.3, "HSE06, relaxed": 4.0}, "range_in_decades": 0.7}}, "notes": ["Much of the cell rearranges on the way, so its barrier and prefactor may depend strongly on the cell's size."]}, {"hop": "F moves to another place", "its_move_Å": 2.83, "its_metals": {"kept": "In", "lost": "InZn", "gained": "InGa2"}, "saddles_on_the_way": 1, "film's_change": {"furthest_move": "F by 2.83 Å", "move_over_0.5_Å": "1 F, 5 O and 1 In", "bonds_broken": "5 In–O, 1 Ga–O and 1 Zn–O", "bonds_made": "3 In–O and 1 Zn–O"}, "saddle": {"its_unstable_mode_moves_most": "F", "its_anions": [{"atom": "F", "its_metals_(and_how_many_O_each_has)": "In at 2.04 Å (4 O), In at 2.05 Å (5 O)", "Bader_charge_e": -0.77}], "atoms_within_3.5_Å_of_the_moving_F_xyz": "F 0.00 0.00 0.00; In 1.69 0.65 -0.95; In -0.68 -1.90 -0.39; O 0.58 1.48 1.65; O -1.39 -1.14 1.65; O 1.33 -1.45 -1.54; O 0.12 2.12 -1.40; O -2.20 -0.58 -1.15; Zn -1.83 1.30 -1.42; Ga -0.30 0.16 2.67; In -2.98 0.14 1.21; O -2.64 1.97 0.21; O 0.32 -3.28 0.92; O 2.79 -1.69 1.16", "imaginary_wavenumber_cm⁻¹": 53}, "end": {"it_is": "a fluoride ion", "its_anions": [{"atom": "F", "its_metals_(and_how_many_O_each_has)": "In at 2.18 Å (4 O), Ga at 2.20 Å (4 O), Ga at 2.25 Å (5 O), In at 2.31 Å (5 O)", "Bader_charge_e": -0.81}]}, "end_over_the_start_eV": {"r²SCAN": 0.77, "HSE06": 0.79, "DD-PBE0": 0.79, "HISS": 0.82, "HSE06, relaxed": 0.78}, "barrier_eV": {"r²SCAN": 1.36, "HSE06": 1.33, "DD-PBE0": 1.32, "HISS": 1.3, "HSE06, relaxed": 1.3}, "barrier's_range_across_methods": {"eV": 0.07, "percent_of_their_mean": 5}, "zero-point_change_eV": 0.02, "rates": {"100 °C": {"prefactor_THz": 8.3, "log10_of_the_rate_per_second": {"r²SCAN": -5.5, "HSE06": -5.0, "DD-PBE0": -4.9, "HISS": -4.6, "HSE06, relaxed": -4.7}, "range_in_decades": 0.9}, "250 °C": {"prefactor_THz": 10.0, "log10_of_the_rate_per_second": {"r²SCAN": -0.1, "HSE06": 0.2, "DD-PBE0": 0.3, "HISS": 0.5, "HSE06, relaxed": 0.4}, "range_in_decades": 0.6}, "400 °C": {"prefactor_THz": 11.0, "log10_of_the_rate_per_second": {"r²SCAN": 2.8, "HSE06": 3.1, "DD-PBE0": 3.1, "HISS": 3.3, "HSE06, relaxed": 3.3}, "range_in_decades": 0.5}}}], "barriers_of_the_other_hops_that_were_found,_in_r²SCAN_at_the_lower_cutoff_eV": [1.7, 1.88, 2.44], "notes": ["r²SCAN's search also met a minimum 0.20 eV under the start, with the defect 5.3 Å away and 10 of the atoms moved by over 0.5 Å."]}], "note_on_the_runs": "A run of rough relaxations has up to four, with the time of all and the steps of the longest.", "run_times": ["rough r²SCAN relaxations of a search, in our DFT code, 6 runs (172 atoms): 268 to 860 s each on 4 vCPUs (AMD EPYC).", "rough r²SCAN bands, with their saddles and descents, in our DFT code, 16 runs (172 atoms): 1,302 to 7,225 s each on 4 vCPUs (AMD EPYC, Intel Xeon).", "r²SCAN saddle search and single point, in our DFT code, 2 runs (172 atoms): 324 to 329 s each on 8 vCPUs (AMD EPYC).", "single points in HSE06, DD-PBE0, HISS, with the search for lower states, in our DFT code, 3 runs (172 atoms): 45 to 53 s each on one H100.", "HSE06 saddle search and single point, in our DFT code, 2 runs (172 atoms): 33 to 45 s each on one H100.", "r²SCAN relaxation and single point, in our DFT code, 2 runs (172 atoms): 257 to 258 s each on 8 vCPUs (AMD EPYC).", "HSE06 relaxation and single point, in our DFT code (172 atoms): 386 s on 16 vCPUs (AMD EPYC).", "the whole cell's rough r²SCAN force constants, by finite differences, in our DFT code, 3 runs (172 atoms): 240 to 259 s each on one H100.", "single points in HSE06, DD-PBE0, HISS, with the search for lower states, in our DFT code (172 atoms): 1,909 s on 16 vCPUs (Intel Xeon).", "HSE06 relaxation and single point, in our DFT code (172 atoms): 25 s on one H100."]}